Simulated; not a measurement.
{"material": "Cmc2₁ BaMgF₄(010) on I4mm BaSrTi₂O₆(100) [perovskite (110)]", "family": "junctions of semiconductors and insulators", "design": {"substrate": "BaSrTi2O6", "film": "BaMgF4", "fit": 1}, "method": "One abrupt interface between two stoichiometric slabs in vacuum, at 0 K, with the film strained to the substrate. Indices are on the axes of each space group's standard setting. Each crystal was relaxed beforehand in r²SCAN+rVV10 in VASP. The learned potential PET-MAD ranked its faces and endings, and with D3 chose the arrangement, and but for magnetic metals and some other magnets set the film's thinning and inner displacements and each slab's far face, which DFT holds as they are. r²SCAN+rVV10 in our DFT code (PAW, 480 eV, dipole correction) relaxed up to 6 Å on each side of the interface, and the same atoms of each slab alone, for up to three pairs of endings. The values are those of the pair with the highest work of separation less the cost of its two cuts, which is the potential's less what the bare slabs gain in DFT. Band edges are those of the unstrained bulk crystals in HSE06, plus any spin–orbit shift from r²SCAN in VASP, lined up by the atoms' potentials in each slab's middle, and followed to the interface along any field there.", "check_against_measurements": {"summary": "The valence offsets were compared with published measurements on 103 pairs, whatever face was measured, and the conduction offsets on 40, many of them derived from measured gaps. They were 0.91 and 0.93 eV off (root mean square). Half of the valence offsets were within 0.38 eV, but 19 missed by over 1 eV, and the worst by 3.9 eV. Sorted afterwards, those with a face that is said to be made neutral by a partly filled plane, or with a warning of a field, did no better than predicting no change, and those with a gap of over 6 eV were about 1.2 eV off. The work and the dipole are unchecked. About a fifth of the library was added after this comparison: most of its magnets, ordered alloys and semimetals, every crystal of over 24 atoms, and those with Pr, Nd or a noble gas.", "properties": {"valence offset": {"bar": "missed, with a mean error in a change of 0.92 eV, against a bar of 0.35 and 1.76 for predicting no change", "least_change_taken_as_resolved": "0.95 eV"}, "conduction offset": {"bar": "missed, with a mean error in a change of 0.70 eV, against a bar of 0.35 and 1.42 for predicting no change", "least_change_taken_as_resolved": "0.95 eV"}}}, "known_limit": "Our DFT code often warns that a k-mesh, which is shifted off Γ, lacks the crystal's symmetry. For 107 bulk crystals with that warning, the HSE06 gaps were within 0.1 eV of VASP's. Its effect on the slabs is untested.", "warnings": ["BaSrTi₂O₆ is a small ordered cell, which stands for a crystal whose mixed atoms are usually disordered. Its gap and band edges may differ from a random one's by a few tenths of an eV.", "Nothing tests how far the two crystals would react in time, or whether this interface could be grown. Other faces, endings or oxygen contents can give very different values."], "caution": "Some of these results are doubtful; see the notes after them.", "substrate": {"formula": "BaSrTi2O6", "space_group": "I4mm", "lattice_lengths_A": [5.577, 5.577, 7.928], "face": "(100)", "cells_in_the_ending": 1, "outer_planes_before_relaxing": "O₂, BaSrTi₂O₂ at 1.4 Å, O₄ at 2.8 Å (the cut goes through a plane of O₄, and leaves it partly filled, with O₂)", "on_the_relaxed_bare_face": "each element's outermost atom lies at a depth of 0.0 Å for O, 0.9 Å for Ba, 1.1 Å for Sr and 1.2 Å for Ti", "hse06_gap_eV": 3.31, "r2scan_rvv10_gap_without_spin_orbit_coupling_eV": 2.23, "spin_orbit_coupling_included": true, "bare_ionisation_energy_eV": 7.02, "bare_electron_affinity_eV": 3.72}, "film": {"formula": "BaMgF4", "space_group": "Cmc2_1", "lattice_lengths_A": [4.108, 14.245, 5.765], "face": "(010)", "cells_in_the_ending": 1, "outer_planes_before_relaxing": "F, F at 0.4 Å, Ba at 0.7 Å, MgF at 1.6 Å", "on_the_relaxed_bare_face": "each element's outermost atom lies at a depth of 0.0 Å for F, 0.9 Å for Ba and 1.4 Å for Mg", "note": "The lattice lengths are the unstrained crystal's, and the bare levels the strained film's.", "hse06_gap_eV": 9.46, "r2scan_rvv10_gap_without_spin_orbit_coupling_eV": 8.11, "spin_orbit_coupling_included": true, "bare_ionisation_energy_eV": 10.39, "bare_electron_affinity_eV": 0.93}, "fit": "2 cells of BaMgF₄(010) on 1 of BaSrTi₂O₆(100), with [001] along [010], in 44.2 Å² and 142 atoms; the film is strained by −3.2% and −3.5% in the plane and +2.8% along its normal", "values": {"valence_offset_eV": -3.47, "conduction_offset_eV": 2.69, "work_of_separation_J_per_m2": 0.76, "shortest_distance_across_A": 2.58, "interface_dipole_eV": -0.1, "alignment": "straddling (type I), with the lower conduction edge in BaSrTi₂O₆ and the higher valence edge in BaSrTi₂O₆"}, "standard_errors": {}, "definitions": {"valence_offset_eV": "The film's valence edge less the substrate's.", "conduction_offset_eV": "The film's conduction edge less the substrate's.", "work_of_separation_J_per_m2": "The energy to part the interface into two relaxed slabs, with the film still strained.", "shortest_distance_across_A": "The shortest distance between an atom of the substrate and one of the film.", "interface_dipole_eV": "How far joining raises the film's levels against the substrate's, from where a common vacuum level puts them."}, "search": ["the learned potential PET-MAD, with D3's dispersion, relaxed 32 placings, and has a work of separation of 0.84 J/m² for this one", "BaSrTi₂O₆ ends, before relaxing and in one cell of its face, in O₂, BaSrTi₂O₂ at 1.4 Å, O₄ at 2.8 Å (the cut goes through a plane of O₄, and leaves it partly filled, with O₂)", "BaMgF₄ ends, before relaxing and in one cell of its face, in F, F at 0.4 Å, Ba at 0.7 Å, MgF at 1.6 Å", "BaSrTi₂O₆'s indices are on its ordered cell's axes, and its (100) is the (110) face of its parent perovskite"], "other_endings": [], "bonding": "shortest distance across 2.58 Å (Ba–O, the film's atom first); contacts within 1.17 times their covalent radii and 0.7 Å of both atoms' shortest: Ba–O 4.5 per nm² at 2.58–2.65 Å, F–Sr 4.5 per nm² at 2.60–2.84 Å, F–Ba 4.5 per nm² at 2.74–2.94 Å", "structure": {"cell_A": [[5.577, 0.0, 0.0], [0.0, 7.928, 0.0], [0.0, 0.0, 56.0]], "symbols": "O O Ba Sr Ti Ti O O O O O O Ba Sr Ti Ti O O O O O O Ba Sr Ti Ti O O O O O O Ba Sr Ti Ti O O O O O O Ba Sr Ti Ti O O O O O O Ba Sr Ti Ti O O O O O O Ba Sr Ti Ti O O O O F F Ba Mg F F F F Mg Ba F F F F Ba Mg F F F F Mg Ba F F F F Ba Mg F F F F Mg Ba F F F F Ba Mg F F F F Mg Ba F F F F Ba Mg F F F F Mg Ba F F F F Ba Mg F F F F Mg Ba F F", "substrate_atoms": 70, "positions_from_the_learned_potential_A": [[1.21, 2.05, 7.58], [4.34, 5.78, 7.58], [5.57, 7.88, 8.5], [5.55, 3.92, 8.75], [3.04, 5.9, 8.75], [2.51, 1.96, 8.74], [2.77, 7.87, 8.62], [2.8, 3.89, 8.74], [4.06, 5.95, 10.23], [1.21, 5.86, 9.93], [1.5, 1.87, 10.23], [4.34, 1.91, 9.95], [2.77, 3.93, 11.5], [2.8, 7.92, 11.49], [5.52, 1.98, 11.46], [0.05, 5.98, 11.46], [5.57, 3.87, 11.46], [0.02, 7.84, 11.47], [1.4, 1.91, 12.87], [4.18, 1.91, 12.87], [4.19, 5.87, 12.87], [1.39, 5.87, 12.87], [0.0, 7.89, 14.26], [0.0, 3.95, 14.26], [2.79, 5.95, 14.26], [2.79, 1.98, 14.26], [2.79, 7.84, 14.26], [2.79, 3.88, 14.26], [4.19, 5.87, 15.65], [1.39, 5.87, 15.65], [1.4, 1.91, 15.66], [4.18, 1.91, 15.66], [2.79, 3.93, 17.05], [2.79, 7.92, 17.05], [0.0, 1.98, 17.05], [0.0, 5.95, 17.05], [0.0, 3.88, 17.05], [0.0, 7.84, 17.05], [1.4, 1.91, 18.44], [4.18, 1.91, 18.44], [4.19, 5.87, 18.45], [1.39, 5.87, 18.45], [0.0, 7.89, 19.84], [0.0, 3.95, 19.84], [2.79, 5.95, 19.84], [2.79, 1.98, 19.84], [2.79, 7.84, 19.84], [2.79, 3.88, 19.84], [4.15, 5.9, 21.31], [1.36, 5.87, 21.14], [1.45, 1.87, 21.31], [4.21, 1.92, 21.16], [2.81, 3.93, 22.56], [2.79, 7.92, 22.55], [0.06, 2.02, 22.67], [5.53, 5.99, 22.67], [0.02, 3.86, 22.55], [5.57, 7.83, 22.65], [1.17, 1.97, 24.26], [4.06, 1.88, 23.81], [4.45, 5.8, 24.26], [1.56, 5.93, 23.76], [0.01, 7.89, 25.77], [0.03, 3.9, 25.85], [2.63, 5.92, 25.19], [2.98, 1.98, 25.23], [2.82, 7.84, 25.25], [2.82, 3.9, 25.3], [1.48, 5.83, 26.54], [4.1, 1.95, 26.6], [4.17, 3.89, 48.42], [1.41, 3.89, 48.16], [5.56, 1.91, 47.55], [2.89, 3.89, 46.97], [2.87, 1.91, 46.82], [4.53, 3.89, 45.85], [1.77, 3.89, 45.34], [0.11, 1.9, 44.42], [0.11, 3.89, 44.31], [2.75, 1.91, 43.46], [4.25, 3.89, 43.07], [1.25, 3.89, 42.73], [4.04, 1.91, 41.14], [1.46, 5.87, 40.8], [5.54, 3.89, 40.41], [2.9, 1.91, 39.55], [2.9, 3.89, 39.45], [4.61, 1.91, 38.6], [1.82, 1.91, 37.95], [0.11, 3.89, 37.1], [0.11, 1.91, 37.0], [2.75, 3.89, 36.14], [4.25, 1.91, 35.75], [1.25, 5.87, 35.41], [4.04, 3.89, 33.82], [1.46, 3.89, 33.48], [5.54, 1.91, 33.1], [2.9, 3.9, 32.24], [2.91, 1.91, 32.12], [4.54, 3.92, 31.17], [1.79, 3.89, 30.64], [0.18, 5.87, 29.73], [0.13, 3.87, 29.61], [2.66, 5.87, 28.88], [4.33, 4.09, 28.28], [1.29, 3.55, 28.05], [4.17, 7.85, 48.42], [1.41, 7.85, 48.16], [5.56, 5.87, 47.55], [2.89, 7.85, 46.97], [2.87, 5.87, 46.82], [4.53, 7.85, 45.85], [1.77, 7.85, 45.34], [0.11, 5.87, 44.42], [0.11, 7.85, 44.31], [2.75, 5.87, 43.46], [4.25, 7.85, 43.07], [1.25, 7.85, 42.73], [4.04, 5.87, 41.14], [1.46, 1.91, 40.8], [5.54, 7.85, 40.41], [2.9, 5.87, 39.55], [2.9, 7.85, 39.45], [4.61, 5.87, 38.6], [1.82, 5.87, 37.95], [0.11, 7.85, 37.1], [0.11, 5.87, 37.0], [2.75, 7.85, 36.14], [4.25, 5.87, 35.75], [1.25, 1.91, 35.41], [4.04, 7.85, 33.82], [1.46, 7.85, 33.48], [5.54, 5.87, 33.11], [2.9, 7.84, 32.25], [2.88, 5.87, 32.15], [4.56, 7.82, 31.21], [1.79, 7.86, 30.67], [0.03, 1.91, 29.84], [0.14, 7.87, 29.64], [2.99, 1.92, 29.04], [4.3, 7.7, 28.35], [1.34, 0.2, 28.12]], "relaxed_positions_A": [[1.21, 2.05, 7.58], [4.34, 5.78, 7.58], [5.57, 7.88, 8.5], [5.55, 3.92, 8.75], [3.04, 5.9, 8.75], [2.51, 1.96, 8.74], [2.77, 7.87, 8.62], [2.8, 3.89, 8.74], [4.06, 5.95, 10.23], [1.21, 5.86, 9.93], [1.5, 1.87, 10.23], [4.34, 1.91, 9.95], [2.77, 3.93, 11.5], [2.8, 7.92, 11.49], [5.52, 1.98, 11.46], [0.05, 5.98, 11.46], [5.57, 3.87, 11.46], [0.02, 7.84, 11.47], [1.4, 1.91, 12.87], [4.18, 1.91, 12.87], [4.19, 5.87, 12.87], [1.39, 5.87, 12.87], [0.0, 7.89, 14.26], [0.0, 3.95, 14.26], [2.79, 5.95, 14.26], [2.79, 1.98, 14.26], [2.79, 7.84, 14.26], [2.79, 3.88, 14.26], [4.19, 5.87, 15.65], [1.39, 5.87, 15.65], [1.4, 1.91, 15.66], [4.18, 1.91, 15.66], [2.79, 3.93, 17.05], [2.79, 7.92, 17.05], [0.0, 1.98, 17.05], [0.0, 5.95, 17.05], [0.0, 3.88, 17.05], [0.0, 7.84, 17.05], [1.4, 1.91, 18.44], [4.18, 1.91, 18.44], [4.19, 5.87, 18.45], [1.39, 5.87, 18.45], [0.0, 7.89, 19.84], [0.0, 3.95, 19.84], [2.79, 5.95, 19.84], [2.79, 1.98, 19.84], [2.79, 7.84, 19.84], [2.79, 3.88, 19.84], [4.14, 5.9, 21.31], [1.36, 5.87, 21.16], [1.45, 1.87, 21.32], [4.21, 1.92, 21.18], [2.81, 3.92, 22.57], [2.79, 7.92, 22.55], [0.05, 2.02, 22.66], [5.53, 5.98, 22.66], [0.02, 3.86, 22.57], [5.57, 7.83, 22.66], [1.17, 1.96, 24.26], [4.06, 1.88, 23.82], [4.46, 5.8, 24.26], [1.57, 5.93, 23.77], [0.01, 7.89, 25.74], [0.03, 3.89, 25.79], [2.64, 5.92, 25.2], [2.97, 1.97, 25.24], [2.82, 7.84, 25.26], [2.82, 3.9, 25.3], [1.46, 5.83, 26.54], [4.1, 1.96, 26.61], [4.17, 3.89, 48.42], [1.41, 3.89, 48.16], [5.56, 1.91, 47.55], [2.89, 3.89, 46.97], [2.87, 1.91, 46.82], [4.52, 3.89, 45.85], [1.77, 3.89, 45.34], [0.11, 1.9, 44.42], [0.11, 3.89, 44.31], [2.74, 1.91, 43.46], [4.25, 3.89, 43.07], [1.25, 3.89, 42.73], [4.04, 1.91, 41.14], [1.46, 5.87, 40.8], [5.53, 3.89, 40.41], [2.9, 1.91, 39.55], [2.9, 3.89, 39.45], [4.61, 1.91, 38.6], [1.82, 1.91, 37.95], [0.11, 3.89, 37.1], [0.11, 1.91, 37.0], [2.74, 3.89, 36.14], [4.25, 1.91, 35.75], [1.25, 5.87, 35.41], [4.04, 3.89, 33.82], [1.46, 3.89, 33.48], [5.54, 1.91, 33.07], [2.9, 3.9, 32.24], [2.91, 1.91, 32.13], [4.56, 3.91, 31.21], [1.8, 3.88, 30.64], [0.18, 5.87, 29.78], [0.13, 3.87, 29.61], [2.63, 5.87, 28.84], [4.31, 4.1, 28.31], [1.27, 3.55, 28.06], [4.17, 7.85, 48.42], [1.41, 7.85, 48.16], [5.56, 5.87, 47.55], [2.89, 7.85, 46.97], [2.87, 5.87, 46.82], [4.52, 7.85, 45.85], [1.77, 7.85, 45.34], [0.11, 5.87, 44.42], [0.11, 7.85, 44.31], [2.74, 5.87, 43.46], [4.25, 7.85, 43.07], [1.25, 7.85, 42.73], [4.04, 5.87, 41.14], [1.46, 1.91, 40.8], [5.53, 7.85, 40.41], [2.9, 5.87, 39.55], [2.9, 7.85, 39.45], [4.61, 5.87, 38.6], [1.82, 5.87, 37.95], [0.11, 7.85, 37.1], [0.11, 5.87, 37.0], [2.74, 7.85, 36.14], [4.25, 5.87, 35.75], [1.25, 1.91, 35.41], [4.04, 7.85, 33.82], [1.46, 7.85, 33.48], [5.54, 5.87, 33.07], [2.9, 7.84, 32.24], [2.87, 5.87, 32.17], [4.58, 7.83, 31.24], [1.8, 7.86, 30.67], [0.02, 1.91, 29.87], [0.13, 7.87, 29.64], [2.99, 1.92, 29.01], [4.29, 7.68, 28.37], [1.32, 0.21, 28.13]], "largest_force_eV_per_A": 0.032}, "notes_on_the_results": {"warnings": ["BaSrTi₂O₆'s bare levels, and so the dipole, are those of its partly filled plane, and may be far from a real surface's. So may the line-up, where the crystals hardly bond.", "In the slab of BaMgF₄, the elements' potentials have shifted from the bulk's by amounts that differ by 0.39 eV, and their mean places its edges."]}, "run_times": ["structure search with the learned potential PET-MAD and D3 (142 atoms): 358 s on 16 vCPUs (AMD EPYC).", "r²SCAN+rVV10 potentials and edges of a bulk crystal in our DFT code, 2 runs (10 to 12 atoms): 6 to 10 s each on 16 vCPUs (AMD EPYC).", "HSE06 band edges of a bulk crystal in our DFT code, 2 runs (10 to 12 atoms): 11 to 13 s each on 16 vCPUs (AMD EPYC).", "r²SCAN+rVV10 relaxation of a slab in our DFT code, 3 runs (70 to 142 atoms): 61 to 411 s each on 16 vCPUs (Intel Xeon).", "r²SCAN+rVV10 single point of a slab in our DFT code, 3 runs (70 to 142 atoms): 47 to 212 s each on 16 vCPUs (Intel Xeon)."]}